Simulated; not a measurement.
{"material": "F-43m InSb(100) on P4/nmm PbBrF(001)", "family": "junctions of semiconductors and insulators", "design": {"substrate": "PbBrF", "film": "InSb", "fit": 1}, "method": "One abrupt interface between two stoichiometric slabs in vacuum, at 0 K, with the film strained to the substrate. Indices are on the axes of each space group's standard setting. Each crystal was relaxed beforehand in r²SCAN+rVV10 in VASP. The learned potential PET-MAD ranked its faces and endings, and with D3 chose the arrangement, and but for magnetic metals and some other magnets set the film's thinning and inner displacements and each slab's far face, which DFT holds as they are. r²SCAN+rVV10 in our DFT code (PAW, 480 eV, dipole correction) relaxed up to 6 Å on each side of the interface, and the same atoms of each slab alone, for up to three pairs of endings. The values are those of the pair with the highest work of separation less the cost of its two cuts, which is the potential's less what the bare slabs gain in DFT. Band edges are those of the unstrained bulk crystals in HSE06, plus any spin–orbit shift, lined up by the atoms' potentials in each slab's middle, and followed to the interface along any field there. The spin–orbit shifts of PbBrF and InSb are HSE06's own, on that build. They're how far the whole zone's edges move, against the mean potential, when the coupling is turned on.", "check_against_measurements": {"summary": "The valence offsets were compared with published measurements on 103 pairs, whatever face was measured, and the conduction offsets on 40, many of them derived from measured gaps. They were 0.91 and 0.93 eV off (root mean square). Half of the valence offsets were within 0.38 eV, but 19 missed by over 1 eV, and the worst by 3.9 eV. Sorted afterwards, those with a face that is said to be made neutral by a partly filled plane, or with a warning of a field, did no better than predicting no change, and those with a gap of over 6 eV were about 1.2 eV off. The work and the dipole are unchecked. About a fifth of the library was added after this comparison: most of its magnets, ordered alloys and semimetals, every crystal of over 24 atoms, and those with Pr, Nd or a noble gas.", "properties": {"valence offset": {"bar": "missed, with a mean error in a change of 0.92 eV, against a bar of 0.35 and 1.76 for predicting no change", "least_change_taken_as_resolved": "0.95 eV"}, "conduction offset": {"bar": "missed, with a mean error in a change of 0.70 eV, against a bar of 0.35 and 1.42 for predicting no change", "least_change_taken_as_resolved": "0.95 eV"}}}, "known_limit": "Our DFT code often warns that a k-mesh, which is shifted off Γ, lacks the crystal's symmetry. For 107 bulk crystals with that warning, the HSE06 gaps were within 0.1 eV of VASP's. Its effect on the slabs is untested.", "warnings": ["Nothing tests how far the two crystals would react in time, or whether this interface could be grown. Other faces, endings or oxygen contents can give very different values."], "caution": "Some of these results are doubtful; see the notes after them.", "substrate": {"formula": "PbBrF", "space_group": "P4/nmm", "lattice_lengths_A": [4.174, 4.174, 7.55], "face": "(001)", "cells_in_the_ending": 1, "outer_planes_before_relaxing": "Br, Pb at 1.2 Å, F₂ at 2.6 Å", "on_the_relaxed_bare_face": "each element's outermost atom lies at a depth of 0.0 Å for Br, 1.3 Å for Pb and 2.7 Å for F", "hse06_gap_eV": 3.18, "r2scan_rvv10_gap_without_spin_orbit_coupling_eV": 2.93, "spin_orbit_coupling_included": true, "bare_ionisation_energy_eV": 7.61, "bare_electron_affinity_eV": 4.43}, "film": {"formula": "InSb", "space_group": "F-43m", "lattice_lengths_A": [6.528, 6.528, 6.528], "face": "(100)", "cells_in_the_ending": 2, "outer_planes_before_relaxing": "In, Sb₂ at 1.6 Å", "on_the_relaxed_bare_face": "each element's outermost atom lies at a depth of 0.0 Å for In and 0.1 Å for Sb", "note": "The lattice lengths are the unstrained crystal's, and the bare levels the strained film's.", "hse06_gap_eV": 0.06, "r2scan_rvv10_gap_without_spin_orbit_coupling_eV": 0.09, "spin_orbit_coupling_included": true, "bare_ionisation_energy_eV": 4.43, "bare_electron_affinity_eV": 4.37}, "fit": "4 cells of InSb(100) on 5 of PbBrF(001), with [01-1] along [120], in 87.1 Å² and 146 atoms; the film is strained by +1.1% and +1.1% in the plane and −1.2% along its normal", "values": {"valence_offset_eV": null, "conduction_offset_eV": null, "work_of_separation_J_per_m2": 0.2, "shortest_distance_across_A": 3.32, "interface_dipole_eV": null, "alignment": null}, "standard_errors": {"valence_offset_eV": null, "conduction_offset_eV": null, "interface_dipole_eV": null}, "definitions": {"valence_offset_eV": "The film's valence edge less the substrate's.", "conduction_offset_eV": "The film's conduction edge less the substrate's.", "work_of_separation_J_per_m2": "The energy to part the interface into two relaxed slabs, with the film still strained.", "shortest_distance_across_A": "The shortest distance between an atom of the substrate and one of the film.", "interface_dipole_eV": "How far joining raises the film's levels against the substrate's, from where a common vacuum level puts them.", "standard_errors": "Rough allowances for tied endings, a field in a slab, charge in r²SCAN's bands or a semimetal's gap on the k-mesh. They aren't statistical, and leave out the method's own error."}, "search": ["the learned potential PET-MAD, with D3's dispersion, relaxed 32 placings of 2 pairs of endings, and has a work of separation of 0.18 J/m² for this one", "PbBrF ends, before relaxing and in one cell of its face, in Br, Pb at 1.2 Å, F₂ at 2.6 Å", "InSb(100) is made neutral by a partly filled outer plane, and ends, before relaxing and in 2 cells of its face, in In, Sb₂ at 1.6 Å"], "other_endings": null, "bonding": "shortest distance across 3.32 Å (In–Br, the film's atom first); contacts within 1.17 times their covalent radii and 0.7 Å of both atoms' shortest: none", "structure": {"cell_A": [[4.174, 8.348, 0.0], [-8.348, 4.174, 0.0], [0.0, 0.0, 57.6]], "symbols": "Br Pb F F Pb Br Br Pb F F Pb Br Br Pb F F Pb Br Br Pb F F Pb Br Br Pb F F Pb Br Br Pb F F Pb Br Br Pb F F Pb Br Br Pb F F Pb Br Br Pb F F Pb Br Br Pb F F Pb Br Br Pb F F Pb Br Br Pb F F Pb Br Br Pb F F Pb Br Br Pb F F Pb Br Br Pb F F Pb Br In Sb Sb In In Sb Sb In In Sb Sb In In Sb Sb In In Sb Sb In In Sb Sb In In Sb Sb In In Sb Sb In In Sb Sb In In Sb Sb In In Sb Sb In In Sb Sb In In Sb Sb In In Sb Sb In", "substrate_atoms": 90, "positions_from_the_learned_potential_A": [[-2.08, 4.18, 7.06], [-4.18, 6.26, 8.34], [-4.17, 4.18, 9.8], [-2.08, 6.26, 9.8], [-2.09, 4.18, 11.26], [-4.17, 6.26, 12.47], [-2.09, 4.17, 14.73], [-4.17, 6.26, 15.92], [-4.17, 4.17, 17.38], [-2.09, 6.26, 17.38], [-2.09, 4.17, 18.83], [-4.17, 6.26, 20.02], [-2.09, 4.17, 22.28], [-4.19, 6.24, 23.41], [-4.15, 4.15, 24.95], [-2.06, 6.23, 24.9], [-2.07, 4.24, 26.4], [-4.11, 6.29, 27.52], [-2.08, 8.35, 7.06], [-4.18, 10.43, 8.34], [-4.17, 8.35, 9.8], [-2.08, 10.44, 9.8], [-2.09, 8.35, 11.26], [-4.17, 10.44, 12.47], [-2.09, 8.35, 14.73], [-4.17, 10.44, 15.92], [-4.17, 8.35, 17.38], [-2.09, 10.44, 17.38], [-2.09, 8.35, 18.83], [-4.17, 10.44, 20.02], [-2.09, 8.35, 22.28], [-4.18, 10.46, 23.41], [-4.17, 8.35, 24.86], [-2.07, 10.45, 24.91], [-2.12, 8.34, 26.28], [-4.23, 10.39, 27.53], [-6.26, 4.18, 7.06], [-0.0, 2.08, 8.34], [-8.35, 4.18, 9.8], [-6.26, 6.26, 9.8], [-6.26, 4.18, 11.26], [0.0, 2.09, 12.47], [-6.26, 4.17, 14.73], [0.0, 2.09, 15.92], [0.0, 0.0, 17.38], [-6.26, 6.26, 17.38], [-6.26, 4.17, 18.83], [0.0, 2.09, 20.02], [-6.26, 4.17, 22.28], [-0.04, 2.08, 23.47], [-0.02, 0.02, 24.95], [-6.28, 6.24, 24.92], [-6.27, 4.18, 26.36], [0.15, 2.06, 27.85], [-6.26, 8.35, 7.06], [-0.0, 6.26, 8.34], [0.0, 4.18, 9.8], [2.09, 6.26, 9.8], [2.09, 4.18, 11.26], [0.0, 6.26, 12.47], [2.09, 4.17, 14.73], [0.0, 6.26, 15.92], [0.0, 4.17, 17.38], [2.09, 6.26, 17.38], [2.09, 4.17, 18.83], [0.0, 6.26, 20.02], [2.09, 4.17, 22.28], [-0.01, 6.26, 23.41], [-0.01, 4.16, 24.94], [2.06, 6.3, 24.92], [-6.25, 8.36, 26.3], [0.01, 6.27, 27.65], [2.09, 8.35, 7.06], [-0.0, 10.43, 8.34], [0.0, 8.35, 9.8], [-2.08, 2.09, 9.8], [2.09, 8.35, 11.26], [-4.17, 2.09, 12.47], [2.09, 8.35, 14.73], [-4.17, 2.09, 15.92], [0.0, 8.35, 17.38], [-2.09, 2.09, 17.38], [2.09, 8.35, 18.83], [-4.17, 2.09, 20.02], [2.09, 8.35, 22.28], [-4.15, 2.09, 23.47], [0.03, 8.36, 24.94], [-2.08, 2.09, 24.99], [2.06, 8.29, 26.41], [-0.13, 10.49, 27.82], [-4.13, 8.46, 50.48], [-0.84, 4.61, 50.53], [-5.34, 6.05, 50.54], [-3.09, 5.32, 48.85], [1.08, 3.23, 48.85], [0.03, 1.15, 47.21], [2.14, 5.31, 47.21], [-4.14, 8.45, 45.62], [0.04, 6.36, 45.62], [-1.01, 4.27, 44.0], [-5.18, 6.36, 44.0], [-3.09, 5.32, 42.39], [1.08, 3.23, 42.39], [0.04, 1.14, 40.78], [2.13, 5.32, 40.78], [-2.05, 2.19, 39.17], [0.04, 6.36, 39.17], [-1.01, 4.27, 37.56], [-5.18, 6.36, 37.56], [-3.09, 5.32, 35.94], [1.08, 3.23, 35.94], [0.02, 1.16, 34.37], [2.11, 5.32, 34.35], [-2.05, 2.17, 32.68], [-6.21, 4.27, 32.8], [-1.38, 4.44, 31.03], [-4.91, 6.2, 31.14], [0.96, 3.1, 30.73], [-2.04, 2.2, 50.48], [-2.93, 10.87, 50.53], [0.92, 8.14, 50.54], [3.17, 7.41, 48.85], [-1.01, 9.49, 48.85], [-2.06, 7.41, 47.21], [-4.12, 3.22, 47.21], [-2.05, 2.19, 45.62], [-6.22, 4.27, 45.62], [-3.09, 10.53, 44.0], [1.08, 8.45, 44.0], [3.17, 7.4, 42.39], [-1.01, 9.49, 42.39], [-2.05, 7.4, 40.78], [-4.14, 3.23, 40.78], [-4.14, 8.45, 39.17], [-6.22, 4.27, 39.17], [-3.09, 10.53, 37.56], [1.08, 8.45, 37.56], [3.17, 7.4, 35.94], [-1.01, 9.49, 35.94], [-2.03, 7.41, 34.34], [-4.11, 3.21, 34.37], [-4.14, 8.46, 32.74], [0.04, 6.35, 32.67], [-3.35, 10.71, 31.13], [1.46, 8.25, 31.01], [-0.89, 9.59, 30.72]], "relaxed_positions_A": [[-2.08, 4.18, 7.06], [-4.18, 6.26, 8.34], [-4.17, 4.18, 9.8], [-2.08, 6.26, 9.8], [-2.09, 4.18, 11.26], [-4.17, 6.26, 12.47], [-2.09, 4.17, 14.73], [-4.17, 6.26, 15.92], [-4.17, 4.17, 17.38], [-2.09, 6.26, 17.38], [-2.09, 4.17, 18.83], [-4.17, 6.26, 20.02], [-2.09, 4.17, 22.28], [-4.17, 6.25, 23.46], [-4.16, 4.15, 24.93], [-2.06, 6.24, 24.91], [-2.07, 4.2, 26.41], [-4.13, 6.29, 27.47], [-2.08, 8.35, 7.06], [-4.18, 10.43, 8.34], [-4.17, 8.35, 9.8], [-2.08, 10.44, 9.8], [-2.09, 8.35, 11.26], [-4.17, 10.44, 12.47], [-2.09, 8.35, 14.73], [-4.17, 10.44, 15.92], [-4.17, 8.35, 17.38], [-2.09, 10.44, 17.38], [-2.09, 8.35, 18.83], [-4.17, 10.44, 20.02], [-2.09, 8.35, 22.28], [-4.18, 10.45, 23.46], [-4.17, 8.35, 24.88], [-2.07, 10.45, 24.91], [-2.09, 8.34, 26.31], [-4.23, 10.4, 27.49], [-6.26, 4.18, 7.06], [-0.0, 2.08, 8.34], [-8.35, 4.18, 9.8], [-6.26, 6.26, 9.8], [-6.26, 4.18, 11.26], [0.0, 2.09, 12.47], [-6.26, 4.17, 14.73], [0.0, 2.09, 15.92], [0.0, 0.0, 17.38], [-6.26, 6.26, 17.38], [-6.26, 4.17, 18.83], [0.0, 2.09, 20.02], [-6.26, 4.17, 22.28], [-0.02, 2.08, 23.48], [-0.02, 0.02, 24.93], [-6.28, 6.25, 24.91], [-6.26, 4.18, 26.34], [0.08, 2.05, 27.73], [-6.26, 8.35, 7.06], [-0.0, 6.26, 8.34], [0.0, 4.18, 9.8], [2.09, 6.26, 9.8], [2.09, 4.18, 11.26], [0.0, 6.26, 12.47], [2.09, 4.17, 14.73], [0.0, 6.26, 15.92], [0.0, 4.17, 17.38], [2.09, 6.26, 17.38], [2.09, 4.17, 18.83], [0.0, 6.26, 20.02], [2.09, 4.17, 22.28], [0.0, 6.26, 23.45], [-0.02, 4.16, 24.93], [2.06, 6.28, 24.91], [-6.26, 8.36, 26.31], [0.01, 6.27, 27.62], [2.09, 8.35, 7.06], [-0.0, 10.43, 8.34], [0.0, 8.35, 9.8], [-2.08, 2.09, 9.8], [2.09, 8.35, 11.26], [-4.17, 2.09, 12.47], [2.09, 8.35, 14.73], [-4.17, 2.09, 15.92], [0.0, 8.35, 17.38], [-2.09, 2.09, 17.38], [2.09, 8.35, 18.83], [-4.17, 2.09, 20.02], [2.09, 8.35, 22.28], [-4.15, 2.09, 23.48], [0.02, 8.36, 24.94], [-2.09, 2.09, 24.97], [2.07, 8.32, 26.42], [-0.07, 10.49, 27.71], [-4.13, 8.45, 50.53], [-0.84, 4.6, 50.58], [-5.33, 6.05, 50.58], [-3.09, 5.31, 48.9], [1.08, 3.23, 48.9], [0.03, 1.14, 47.26], [2.14, 5.31, 47.26], [-4.13, 8.44, 45.66], [0.04, 6.35, 45.66], [-1.0, 4.27, 44.05], [-5.18, 6.35, 44.05], [-3.09, 5.31, 42.44], [1.08, 3.22, 42.44], [0.04, 1.14, 40.83], [2.13, 5.31, 40.83], [-2.05, 2.18, 39.22], [0.04, 6.35, 39.22], [-1.0, 4.27, 37.6], [-5.18, 6.35, 37.6], [-3.09, 5.31, 35.99], [1.08, 3.22, 35.99], [0.02, 1.15, 34.39], [2.1, 5.31, 34.37], [-2.05, 2.17, 32.7], [-6.22, 4.27, 32.81], [-1.39, 4.44, 30.99], [-4.87, 6.18, 31.1], [1.02, 3.16, 30.79], [-2.04, 2.19, 50.53], [-2.93, 10.86, 50.58], [0.93, 8.13, 50.58], [3.17, 7.4, 48.9], [-1.0, 9.49, 48.9], [-2.06, 7.41, 47.26], [-4.12, 3.22, 47.26], [-2.05, 2.18, 45.66], [-6.22, 4.27, 45.66], [-3.09, 10.53, 44.05], [1.08, 8.44, 44.05], [3.17, 7.4, 42.44], [-1.0, 9.49, 42.44], [-2.05, 7.4, 40.83], [-4.13, 3.22, 40.83], [-4.13, 8.44, 39.22], [-6.22, 4.27, 39.22], [-3.09, 10.53, 37.6], [1.08, 8.44, 37.6], [3.17, 7.4, 35.99], [-1.0, 9.49, 35.99], [-2.03, 7.4, 34.37], [-4.11, 3.2, 34.39], [-4.13, 8.45, 32.77], [0.04, 6.35, 32.69], [-3.39, 10.72, 31.09], [1.47, 8.25, 30.98], [-0.94, 9.55, 30.78]], "largest_force_eV_per_A": 0.078}, "notes_on_the_results": {"warnings": ["InSb's bare levels, and so the dipole, are those of its partly filled plane, and may be far from a real surface's. So may the line-up, where the crystals hardly bond.", "Spin–orbit coupling may close or invert InSb's gap, so its edges may be out by a few tenths of an eV.", "The joined cell has rearranged, moving an atom of In in InSb by 1.2 Å, and another search could end elsewhere.", "Alone, the slab of InSb has rearranged, moving an atom of In by 1.4 Å, much as in the joined cell. Its bare levels are that slab's, and the work is measured against it.", "The comparison with measurements had no search of the whole zone, and took every spin–orbit shift from r²SCAN, so it doesn't test how the edges of PbBrF and InSb are found here."], "why_null": "Values of other_endings, valence_offset_eV, conduction_offset_eV, interface_dipole_eV and alignment that aren't known to be sound are left out."}, "run_times": ["structure search with the learned potential PET-MAD and D3 (146 atoms): 300 s on 16 vCPUs (AMD EPYC).", "r²SCAN+rVV10 potentials and edges of a bulk crystal in our DFT code, 2 runs (2 to 6 atoms): 5 to 6 s each on 16 vCPUs (AMD EPYC).", "HSE06 band edges of a bulk crystal in our DFT code, 2 runs (2 to 6 atoms): 6 to 7 s each on 16 vCPUs (AMD EPYC).", "r²SCAN+rVV10 relaxation of a slab in our DFT code, 6 runs (56 to 146 atoms): 86 to 2,672 s each on 16 vCPUs (AMD EPYC, Intel Xeon).", "r²SCAN+rVV10 single point of a slab in our DFT code, 5 runs (56 to 146 atoms): 30 to 147 s each on 16 vCPUs (AMD EPYC, Intel Xeon).", "HSE06 band edges of PbBrF, at listed points and over the zone, in our DFT code (6 atoms): 11 s on 16 vCPUs (AMD EPYC).", "HSE06 band edges of PbBrF over the zone, without and with spin–orbit coupling, each started from r²SCAN, in our DFT code (6 atoms): 114 s on 16 vCPUs (Intel Xeon).", "HSE06 band edges of InSb, at listed points and over the zone, in our DFT code (2 atoms): 8 s on 16 vCPUs (AMD EPYC).", "HSE06 band edges of InSb over the zone, without and with spin–orbit coupling, each started from r²SCAN, in our DFT code (2 atoms): 74 s on 16 vCPUs (Intel Xeon)."]}